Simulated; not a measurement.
{"formula": "NiSiTe", "space_group": "Pca2_1", "property": "orbital make-up of the electronic states", "method": {"name": "r²SCAN, with Löwdin's projections of the states", "program": "our DFT code", "known_error": "In our tests on 61 crystals, our DFT code and VASP agreed within 0.05 eV on a centre and 1 point on a share nine times in ten, but another choice of orbitals often changes a share by 10 to 60% of itself, and typically moves a centre by 0.1 eV, or by 0.3 for an early metal's d and 0.7 for a metal's p."}, "notes": ["Our DFT code projects the states on free atoms' orbitals, made orthogonal by Löwdin's method, and our own script averages over energy, so counts and shares are approximate.", "A shell's centre is the mean energy of the middle 80% of its filled states, over all its element's atoms, and its marks are the means around their 10% and 90% points. Its count includes its share of the bonds, so a formally empty shell has one too.", "Energies are from the Fermi level, and states are counted down to −12 eV, or −17 for Si 3p, Te 5s and Te 5p. A shell may have gaps between its marks, so its centre is a mean and needn't be a level. Weight in a distant band can pull a mark far out, and the centre too.", "Densities of states are of both spins, and are converged to about 5%, except beside narrow peaks and in dips. Those at the Fermi level are averaged over about 0.1 eV, so beside a steep edge they take in its tail.", "The rest of the states lies in shells that aren't named, such as most elements' outer s, or in no orbital, as between the atoms. Most metals' empty p shells aren't projected on, so their neighbours' counts and shares take in part of that weight.", "These states are calculated without spin–orbit coupling, which would split Te 5p."], "caution": "The crystal's structure or ground state is in some doubt; see the notes after the results.", "values": {"filled_shells": {"Ni 3d": {"electrons_per_atom": 8.8, "centre_eV": -2.35, "lower_mark_eV": -3.8, "upper_mark_eV": -1.5}, "Si 3p": {"electrons_per_atom": 2.7, "centre_eV": -3.3, "lower_mark_eV": -8.5, "upper_mark_eV": -0.8}, "Te 5s": {"electrons_per_atom": 1.8, "centre_eV": -11.66, "lower_mark_eV": -13.5, "upper_mark_eV": -5.7}, "Te 5p": {"electrons_per_atom": 4.2, "centre_eV": -3.64, "lower_mark_eV": -7.3, "upper_mark_eV": -0.7}}, "states_at_the_fermi_level_per_eV_per_atom": 0.12, "mean_states_per_eV_per_atom_in_ranges_from_the_fermi_level": {"−1.5 to 0 eV": 0.59, "−0.3 to 0 eV": 0.27, "0 to 0.3 eV": 0.068, "0 to 1.5 eV": 0.3}, "shares_at_the_fermi_level_percent": {"Te 5p": 42, "Ni 3d": 24, "Si 3p": 21, "Te 5s": 1, "the rest": 12}, "states_at_the_fermi_level_per_eV_per_atom_of_its_element": {"Ni 3d": 0.086, "Si 3p": 0.077, "Te 5s": 0.005, "Te 5p": 0.15}}, "structure": {"cell": {"a": 5.945, "b": 6, "c": 5.943}, "sites": [["Ni", "4a", 0.018, 0.2263, 0], ["Si", "4a", 0.1302, 0.1108, 0.364], ["Te", "4a", 0.1222, 0.6376, 0.1175]], "relaxed_in": "r²SCAN", "starting_structure": "a guess, made by putting other elements into a known structure and scaling its cell"}, "ground_state": {"method": "r²SCAN", "program": "our DFT code", "energy_above_hull_meV_per_atom": 220, "magnetic_order": "none"}, "notes_on_the_results": {"notes": ["Within 1.5 eV of the Fermi level the density of states, per eV and atom and averaged over about 0.1 eV, is highest (1.34) at the lower end of that range. Within 1.5 eV of the Fermi level it is lowest (0.063) at +0.15 eV.", "The remaining notes are on the crystal's structure and ground state.", "Another structure of this formula, one built by analogy with a form of PtSiTe, in space group Pbca, lies 84 meV per atom below the crystal."]}, "run_times": {"this_property": ["Our DFT code, r²SCAN single point with density of states (12 atoms, 6×6×6 k-mesh, 11×11×11 k-mesh for the density of states): 56 s on 16 vCPUs (AMD EPYC)."]}}